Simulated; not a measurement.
{"formula": "LiCm2RuO6", "space_group": "P2_1/c", "property": "Bader charges", "method": {"name": "r²SCAN, with Bader's analysis of the density", "program": "our DFT code", "known_error": "In our tests on over 100 crystals, our DFT code's and VASP's mean charges of an element differed by 0.01 e in the median, and by about 0.3 e at most, in perchlorates, where our DFT code's match a calculation with all the electrons."}, "notes": ["A Bader charge is not an oxidation state: in a salt it's usually smaller, and in an alloy it also counts how the atoms share the space.", "Our own script averages the atoms' charges, and gives any maximum of the density on a bond between two like atoms of a non-metal or metalloid to those atoms.", "The values leave out spin–orbit coupling.", "The remaining notes are on the crystal's structure and ground state.", "Nearly all the compounds of Cm from which the hull is built are copies of like elements' compounds, so a missing competing phase is likelier than usual.", "With spin–orbit coupling a gap in r²SCAN is usually too narrow, so it needn't be nearer the real one than the gap without.", "The magnetic orders were compared without spin–orbit coupling, which is strong on Ru, and can change which is lowest.", "r²SCAN can choose the wrong magnetic order, or give one to a crystal that really has none."], "caution": "The crystal's structure or ground state is in some doubt; see the notes after the results.", "values": {"mean_charges_e": {"Li": 0.9, "Cm": 2.16, "Ru": 2.02, "O": -1.21}, "mean_basin_volumes_Å3": {"Li": 2.9, "Cm": 16.1, "Ru": 9.6, "O": 12.2}}, "structure": {"cell": {"a": 5.362, "b": 5.766, "c": 9.281, "beta": 124.59}, "sites": [["Li", "2a", 0, 0, 0], ["Cm", "4e", 0.2306, 0.0748, 0.7485], ["Ru", "2d", 0.5, 0, 0.5], ["O", "4e", 0.1519, 0.1827, 0.4514], ["O", "4e", 0.2678, 0.7105, 0.4446], ["O", "4e", 0.3574, 0.0324, 0.2549]], "relaxed_in": "r²SCAN", "starting_structure": "a guess, made by putting other elements into another crystal's structure, with its cell estimated from like compounds, by learned potentials and a fit to DFT's volumes"}, "ground_state": {"method": "r²SCAN", "program": "our DFT code", "energy_above_hull_meV_per_atom": 0, "magnetic_order": "ferrimagnetic"}, "notes_on_the_results": {"notes": ["The remaining notes are on the crystal's structure and ground state.", "Without a U, the gap in r²SCAN of a compound with moments on an open d shell can be several times too narrow."]}, "run_times": {"this_property": ["Our DFT code, r²SCAN single point with Bader charges (20 atoms, 168 k-points, spin-polarised): 55 s on 16 vCPUs (Intel Xeon)."]}}